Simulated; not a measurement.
{"formula": "NbTe3", "space_group": "P2_1/m", "property": "orbital make-up of the electronic states", "method": {"name": "r²SCAN+rVV10, with Löwdin's projections of the states", "program": "our DFT code", "known_error": "In our tests on 61 crystals, our DFT code and VASP agreed within 0.05 eV on a centre and 1 point on a share nine times in ten, but another choice of orbitals often changes a share by 10 to 60% of itself, and typically moves a centre by 0.1 eV, or by 0.3 for an early metal's d and 0.7 for a metal's p."}, "notes": ["Our DFT code projects the states on free atoms' orbitals, made orthogonal by Löwdin's method, and our own script averages over energy, so counts and shares are approximate.", "A shell's centre is the mean energy of the middle 80% of its filled states, over all its element's atoms, and its marks are the means around their 10% and 90% points. Its count includes its share of the bonds, so a formally empty shell has one too.", "Energies are from the Fermi level, and states are counted down to −17 eV. A shell may have gaps between its marks, so its centre is a mean and needn't be a level. Weight in a distant band can pull a mark far out, and the centre too.", "Densities of states are of both spins, and are converged to about 5%, except beside narrow peaks and in dips. Those at the Fermi level are averaged over about 0.1 eV, so beside a steep edge they take in its tail.", "The rest of the states lies in shells that aren't named, such as most elements' outer s, or in no orbital, as between the atoms. Most metals' empty p shells aren't projected on, so their neighbours' counts and shares take in part of that weight.", "These states are calculated without spin–orbit coupling, which would split Te 5p."], "values": {"filled_shells": {"Nb 4d": {"electrons_per_atom": 4.3, "centre_eV": -3.03, "lower_mark_eV": null, "upper_mark_eV": -1.0}, "Te 5s": {"electrons_per_atom": 1.8, "centre_eV": -11.85, "lower_mark_eV": -13.4, "upper_mark_eV": -7.5}, "Te 5p": {"electrons_per_atom": 4.1, "centre_eV": -3.59, "lower_mark_eV": -6.2, "upper_mark_eV": -1.4}}, "states_at_the_fermi_level_per_eV_per_atom": 0.22, "mean_states_per_eV_per_atom_in_ranges_from_the_fermi_level": {"−1.5 to 0 eV": 0.37, "−0.3 to 0 eV": 0.21, "0 to 0.3 eV": 0.34, "0 to 1.5 eV": 0.76}, "shares_at_the_fermi_level_percent": {"Nb 4d": 53, "Te 5p": 42, "Te 5s": 2, "the rest": 4}, "states_at_the_fermi_level_per_eV_per_atom_of_its_element": {"Nb 4d": 0.45, "Te 5s": 0.006, "Te 5p": 0.12}}, "structure": {"cell": {"a": 10.927, "b": 3.722, "c": 17.126, "beta": 108.25}, "sites": [["Nb", "2e", 0.1541, 0.25, 0.1165], ["Nb", "2e", 0.1799, 0.25, 0.7887], ["Nb", "2e", 0.793, 0.25, 0.466], ["Te", "2e", 0.0257, 0.25, 0.2445], ["Te", "2e", 0.0573, 0.25, 0.592], ["Te", "2e", 0.0559, 0.25, 0.9327], ["Te", "2e", 0.2467, 0.25, 0.4167], ["Te", "2e", 0.417, 0.25, 0.5757], ["Te", "2e", 0.6645, 0.25, 0.0966], ["Te", "2e", 0.6686, 0.25, 0.9189], ["Te", "2e", 0.6834, 0.25, 0.2833], ["Te", "2e", 0.7017, 0.25, 0.7616]], "relaxed_in": "r²SCAN+rVV10", "starting_structure": "a guess, made by putting other elements into another crystal's structure, and relaxing or resizing it with learned potentials"}, "ground_state": {"method": "r²SCAN+rVV10", "program": "our DFT code", "energy_above_hull_meV_per_atom": 15, "magnetic_order": "none"}, "notes_on_the_results": {"notes": ["Part of Nb 4d lies far down, among the s bands, which pull its lower mark down to −7.7 eV, so that isn't given as a value.", "Within 1.5 eV of the Fermi level the density of states, per eV and atom and averaged over about 0.1 eV, is highest (1.01) at +0.80 eV. Within 1.5 eV of the Fermi level it is lowest (0.19) at −0.40 eV."]}, "run_times": {"this_property": ["Our DFT code, r²SCAN+rVV10 single point with density of states (24 atoms, 120 k-points, 504-point k-mesh for the density of states): 5.9 min on 16 vCPUs (Intel Xeon)."]}}